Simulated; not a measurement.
{"property": "nucleation of a metal on a surface: a small cluster, flat against heaped", "metal": "Ta", "atoms": 3, "substrate": "Si(111), with one CH₃ on each top Si atom", "series": ["Ta clusters on Si(111), with one CH₃ on each top Si atom, by the number of atoms", "Clusters of 3 atoms on Si(111), with one CH₃ on each top Si atom, by the metal", "Clusters of 3 Ta atoms, by the substrate"], "slab": "The slab was cut from the bulk crystal, with 3 bilayers and an H-capped back. The lowest bilayer and its H are held. Its cell has 99 atoms. A cluster on top may be only metastable, and bindings can't be compared between metals here.", "method": "Plane-wave PAW DFT, with a dipole correction, a 2×2 k-mesh and 0.03 eV of Gaussian smearing, from which the energies are extrapolated to none. r²SCAN+rVV10 (cutoff 510 eV) chose the structures. PBEsol (510 eV) and rev-vdW-DF2 (510 eV) relaxed those again wherever they give a value, with no wider search. All are on r²SCAN+rVV10's lattice. In the DFT code each final energy had a search for lower electronic states with collinear spins, which doesn't try every magnetic order. There is no spin–orbit, zero-point or thermal term, and no vibrations were calculated. The free atom is in each method's lowest state, which needn't be the real atom's.", "search": "The learned potentials PET-MAD-S v1.6.0 and PET-OMat-S v1.0.0 (with D3) and a third one relaxed 390 random, grown and altered starts, and any that split or came within 4.3 Å of its periodic image was dropped. r²SCAN+rVV10 at 450 eV on a 1×1 k-mesh shifted off Γ began to relax 20 of their low structures, and went on with 6, of which 4 had the full settings. A potential also chose some of the relaxations' steps, but every structure here ends on DFT's own forces (at most 0.06 eV/Å, or 0.08 in the other relaxed methods).", "definitions": "A cluster is heaped if an atom sits on top of others, or stands over 1.2 Å above one and clearly further from the slab, so an upright one counts. Any other is called flat, and can be tilted, puckered or even three-dimensional. Either may be a saddle. One under which a bond of the slab has parted counts apart, as reacted. Reactions, alloying and defects weren't searched for. But for their difference, the energies are of the lower of flat and heaped, and a positive binding is a gain.", "known_errors": "This method missed our own marks against measurements. In r²SCAN+rVV10, dimers' binding on metals had a median error of 47% (0.09 eV; always guessing the measured median gives 34%), too strong in 6 of 14, with the right sign in 10 of 11 changes over 0.1 eV. Lone atoms' binding, nearly all on metals, had a median error of 26% (0.53 eV; always guessing the measured median gives 15%), too strong in 21 of 26, with the right sign in 48 of 62 changes over 0.1 eV. Whether the flat cluster of six is the lower gave the observed wetting in 50 of 59 pairs, and wrongly said 'wets' in 9 and 'does not wet' in 0, while guessing that metals alone are wetted gets 50. No nitride, silica or passivated face was among these. A search of twice the effort from another seed, on 25 random pairs of this sort, ended over 0.1 eV lower for 8 of 129 structures and as much higher for 1 (by at most 1.2 eV, or 11% of that one's binding against free atoms). It found 6 forms that the first hadn't, and missed 3. With a denser mesh (and a metal one layer thicker) or a wider sheet, the binding per atom of 12 clusters of four against free atoms moved by at most 0.09 eV (2%). Heaped less flat moved by at most 0.11 eV (10% of its mean size), but for one case whose new search missed the lowest heap, by 2.0 eV.", "doubts": ["Some of these results are doubtful; see the notes after them."], "agreement_on_the_sign": {"binding per atom, against lone adatoms": "all 3 methods agree"}, "reacted_over_the_lowest_intact_in_r²SCAN+rVV10_eV": -5.88, "structures_in_r²SCAN+rVV10": {"surface_cell_ang": [[11.53, 0.0], [-5.77, 9.99]], "flat": {"shape": "planar", "raised_atoms": 0, "distances_between_neighbours_ang": [2.41, 2.42, 2.44], "each_atom's_nearest_in_the_slab_ang": ["H 2.12, H 2.38, C 2.55", "H 2.13, H 2.37, C 2.55", "H 2.13, C 2.61"], "heights_over_the_clean_slab's_highest_atom_but_H_ang": [2.34, 2.34, 2.38], "largest_move_of_a_slab_atom_but_H_ang": 0.15, "bader_charge_e": 0.5, "atoms'_Hirshfeld_moments_muB": [0.2, 0.1, 0.4], "moment_of_the_cell_muB": 1.0, "highest_filled_and_lowest_empty_level_on_the_mesh_from_the_vacuum_eV": [-3.45, -3.38], "binding_within_the_cluster_lifted_off_and_frozen_eV": 9.2, "binding_of_that_frozen_cluster_to_the_slab_eV": 1.03, "distance_to_its_periodic_image_ang": 9.1, "atoms_from_its_middle_ang": ["Ta -1.22 -0.70 -0.01", "Ta 1.22 -0.69 -0.01", "Ta 0.00 1.39 0.02"], "nearest_slab_atoms_ang": ["H -1.62 -0.14 -2.02", "H 0.64 1.55 -2.00", "H 0.94 -1.34 -2.02", "H 2.35 -0.16 -2.03", "H -1.41 -1.97 -2.02", "H -1.04 2.27 -2.01", "C 1.99 -1.14 -2.39", "C -2.03 -1.13 -2.39", "C -0.02 2.39 -2.39", "H -3.06 -1.25 -2.06", "H 2.66 -1.95 -2.07", "H 0.39 3.35 -2.07"]}, "heaped": {"shape": "planar", "raised_atoms": 1, "distances_between_neighbours_ang": [2.48, 2.48, 2.49], "each_atom's_nearest_in_the_slab_ang": ["H 1.92, H 2.00, C 2.43, C 2.44", "H 1.93, H 1.99, C 2.43, C 2.44", "H 2.51, H 2.53, H 2.86"], "heights_over_the_clean_slab's_highest_atom_but_H_ang": [0.13, 0.13, 2.26], "largest_move_of_a_slab_atom_but_H_ang": 0.64, "bader_charge_e": 1.2, "atoms'_Hirshfeld_moments_muB": [0.0, 0.0, 1.0], "moment_of_the_cell_muB": 1.0, "highest_filled_and_lowest_empty_level_on_the_mesh_from_the_vacuum_eV": [-3.08, -2.7], "binding_within_the_cluster_lifted_off_and_frozen_eV": 9.26, "binding_of_that_frozen_cluster_to_the_slab_eV": 1.79, "distance_to_its_periodic_image_ang": 9.0, "atoms_from_its_middle_ang": ["Ta -0.70 -1.03 -0.71", "Ta 0.50 1.14 -0.71", "Ta 0.20 -0.11 1.42"], "nearest_slab_atoms_ang": ["H 0.64 -2.18 0.06", "H 2.20 0.62 0.06", "H -1.32 1.74 -0.15", "H -2.20 0.19 -0.19", "H -0.07 3.46 -0.32", "C 0.81 -2.92 -0.86", "C 2.91 0.83 -0.87", "C -1.93 1.07 -0.90", "H -2.40 -2.84 -0.36", "Si -1.42 0.79 -2.73", "Si 0.55 1.89 -3.46", "Si -1.39 -1.48 -3.44", "Si 0.58 -2.59 -2.73", "Si 2.50 0.75 -2.74", "H 0.37 -3.87 -0.54", "H 3.50 1.70 -0.61", "C 0.57 4.21 -0.82", "C -3.38 -2.64 -0.82", "H -3.77 -1.71 -0.39", "H 1.58 4.10 -0.42", "H 1.89 -2.99 -0.75", "H 3.53 -0.05 -0.73"]}, "reacted": {"shape": "planar", "distances_between_neighbours_ang": [2.46, 2.48, 2.51], "each_atom's_nearest_in_the_slab_ang": ["H 2.10, C 2.22, H 2.25, C 2.51", "H 2.27, C 2.29, H 2.31, C 2.55, Si 2.61, Si 2.63", "H 1.89, H 2.13, C 2.24, C 2.49"], "heights_over_the_clean_slab's_highest_atom_but_H_ang": [0.58, -0.14, 0.2], "slab_bonds_parted": {"C–H": 1, "C–Si": 2}, "largest_move_of_a_slab_atom_but_H_ang": 2.06, "bader_charge_e": 3.28, "atoms'_Hirshfeld_moments_muB": [0.3, 0.2, 0.0], "moment_of_the_cell_muB": 1.0, "highest_filled_and_lowest_empty_level_on_the_mesh_from_the_vacuum_eV": [-3.13, -2.97], "distance_to_its_periodic_image_ang": 9.1, "atoms_from_its_middle_ang": ["Ta -1.26 -0.52 0.37", "Ta 0.13 1.40 -0.35", "Ta 1.14 -0.88 -0.01"], "nearest_slab_atoms_ang": ["H 0.29 -1.10 1.66", "H 2.35 0.22 1.35", "C -1.42 1.28 1.66", "C -0.17 -2.68 -0.29", "H -1.26 -2.73 -0.06", "H -0.83 2.22 1.53", "C 1.77 1.19 1.23", "H 0.65 3.53 0.38", "H -3.53 -1.61 0.08", "H 2.72 -2.92 0.13", "Si -0.05 1.70 -2.94", "Si 1.94 0.63 -2.10", "Si -1.97 0.55 -1.93", "H -1.10 0.95 2.66", "H -2.46 1.62 1.72", "C -0.01 4.19 -0.22", "H 0.25 -3.53 0.24", "H 2.59 1.88 1.03", "H 1.40 1.35 2.24", "H 3.97 -1.64 0.13", "H -1.01 4.18 0.20", "Si 1.90 -1.59 -2.91", "Si -0.04 -2.74 -2.17", "Si 0.00 3.96 -2.14", "C 3.73 -2.64 -0.22"]}}, "lone_adatom": {"in_r²SCAN+rVV10": {"each_atom's_nearest_in_the_slab_ang": ["H 2.31"], "heights_over_the_clean_slab's_highest_atom_but_H_ang": [2.61], "largest_move_of_a_slab_atom_but_H_ang": 0.07, "bader_charge_e": 0.07, "atoms'_Hirshfeld_moments_muB": [2.8], "moment_of_the_cell_muB": 3.0, "highest_filled_and_lowest_empty_level_on_the_mesh_from_the_vacuum_eV": [-4.28, -3.25]}}, "free_atom's_unpaired_electrons": {"r²SCAN+rVV10": 3.0, "HSE06+D3(BJ)": 3.0}, "bulk_metal_cohesive_energy_eV": {"r²SCAN+rVV10": 8.3}, "clean_slab_in_r²SCAN+rVV10": {"band_edges_from_the_vacuum_on_a_3x3_mesh_through_Gamma_eV": [-3.96, -2.72]}, "other_runs": "Those of the lone adatom, the clean slab and the other references are in this pair's record of two atoms, and each smaller cluster's in its own.", "notes_on_the_results": {"doubts": ["With 1, 2 and 3 Ta a reacted structure lies lower in r²SCAN+rVV10, so the intact ones that the energies use are only metastable."]}, "run_times": ["relaxations with a learned potential, and not DFT, 4 runs (102 atoms): 1 to 19 s each on one shared H100.", "search for a cluster's structures on the learned potential PET-MAD-S v1.6.0 (102 atoms): 947 s on 8 vCPUs (Intel Xeon).", "search for a cluster's structures on the learned potential PET-OMat-S v1.0.0 (102 atoms): 609 s on 8 vCPUs (AMD EPYC).", "r²SCAN+rVV10 points of a first look at a cluster, in the DFT code, 6 runs (102 atoms): 131 to 978 s each on 8 vCPUs (AMD EPYC, AMD EPYC 9755, Intel Xeon).", "r²SCAN+rVV10 points of a first look at a cluster (first steps chosen on PET-MAD-S v1.6.0, corrected to them), in the DFT code, 6 runs (102 atoms): 117 to 857 s each on 8 vCPUs (AMD EPYC, Intel Xeon).", "r²SCAN+rVV10 points of a first look at a cluster (first steps chosen on PET-OMat-S v1.0.0, corrected to them), in the DFT code, 8 runs (102 atoms): 176 to 1,072 s each on 8 vCPUs (AMD EPYC, Intel Xeon).", "r²SCAN+rVV10 points that relax a cluster (first steps chosen on PET-OMat-S v1.0.0, corrected to them), in the DFT code, 2 runs (102 atoms): 149 to 341 s each on 8 vCPUs (AMD EPYC, Intel Xeon).", "r²SCAN+rVV10 points that relax a cluster, in the DFT code, 2 runs (102 atoms): 803 to 873 s each on 8 vCPUs (Intel Xeon).", "r²SCAN+rVV10 points that relax a cluster (first steps chosen on PET-MAD-S v1.6.0, corrected to them), in the DFT code, 2 runs (102 atoms): 81 to 321 s each on 8 vCPUs (AMD EPYC, Intel Xeon).", "r²SCAN+rVV10 points that relax a cluster, with the search for lower states, in the DFT code, 2 runs (102 atoms): 922 to 1,727 s each on 16 vCPUs (AMD EPYC).", "r²SCAN+rVV10 points that relax a cluster, with the search for lower states (first steps chosen on PET-MAD-S v1.6.0, corrected to them), in the DFT code, 2 runs (102 atoms): 274 to 613 s each on 16 vCPUs (AMD EPYC, AMD EPYC 9755).", "PBEsol points that relax a cluster, with the search for lower states, in the DFT code (102 atoms): 727 s on 16 vCPUs (Intel Xeon).", "rev-vdW-DF2 points that relax a cluster, with the search for lower states, in the DFT code (102 atoms): 567 s on 16 vCPUs (Intel Xeon).", "r²SCAN+rVV10 single points of a cluster lifted off its slab, with the search for lower states, in the DFT code, 2 runs (3 atoms): 166 to 383 s each on 8 vCPUs (AMD EPYC 9755).", "PBEsol points that relax a cluster, with the search for lower states (first steps chosen on PET-MAD-S v1.6.0, corrected to them), in the DFT code (102 atoms): 182 s on 16 vCPUs (AMD EPYC).", "rev-vdW-DF2 points that relax a cluster, with the search for lower states (first steps chosen on PET-MAD-S v1.6.0, corrected to them), in the DFT code (102 atoms): 179 s on 16 vCPUs (AMD EPYC)."]}